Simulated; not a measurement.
{"material": "amorphous Mg₅₇Si₃₆Ti₇ oxynitride with 10% N", "family": "silicate, aluminate and oxynitride glasses", "design": {"Al": 0, "Mg": 57, "Sr": 0, "La": 0, "Y": 0, "Sc": 0, "Ta": 0, "Ti": 7, "nitrogen": 10}, "nominal_atomic_percent": {"Mg": 24.13, "Si": 15.24, "Ti": 2.96, "O": 51.9, "N": 5.77}, "method": "One small cell of this glass, which a learned potential quenched from the melt. r²SCAN in the DFT code relaxed the atoms without spin, in a cell whose volume the potential had set, and HSE06 was run on the result. A gap lies between a cell's highest filled and lowest empty levels at Γ, so tail and defect states count. The formation energy is from the elements' crystals and O₂ and N₂ molecules, with no correction. The quench is many orders of magnitude faster than any real melt's, and the glass has no hydrogen or pores, so a deposited film may be denser or lighter. This composition may crystallise, unmix or lose nitrogen when it is really melted.", "check_against_measurements": "None of these values has been checked against measurements.", "atoms_in_the_cell": {"Mg": 19, "N": 4, "O": 41, "Si": 12, "Ti": 2}, "shows_crystalline_order": false, "formation_energy_ev_per_atom": -2.767, "r2scan_gap_ev": 2.527, "hse06_gap_ev": 3.721, "relaxation": {"converged": true, "steps": 6, "energy_change_ev": -0.107, "largest_force_left_ev_per_angstrom": 0.055}, "structure_from_the_learned_potential": {"cubic_cell_side_angstrom": 9.795, "positions_angstrom": {"Mg": [[4.547, 0.353, 3.444], [1.444, 3.442, 7.067], [7.962, 9.036, 7.041], [6.965, 6.355, 4.905], [3.466, 5.971, 2.197], [0.491, 5.032, 4.728], [5.407, 8.996, 9.261], [8.083, 9.266, 4.012], [5.166, 3.15, 1.269], [3.79, 5.425, 6.201], [8.73, 7.532, 0.073], [1.912, 8.766, 0.041], [1.127, 0.65, 3.001], [7.963, 2.049, 1.911], [1.045, 3.981, 1.79], [6.236, 6.132, 9.003], [6.573, 3.549, 6.973], [1.176, 0.129, 6.602], [9.0, 3.974, 9.071]], "N": [[9.654, 5.596, 2.776], [2.086, 6.857, 3.479], [1.564, 0.923, 0.985], [4.273, 2.221, 4.612]], "O": [[4.948, 2.565, 7.176], [2.748, 9.476, 3.871], [0.685, 2.598, 8.741], [8.854, 1.384, 3.532], [6.335, 9.166, 3.018], [4.168, 1.467, 1.934], [2.457, 4.333, 5.179], [6.776, 7.994, 0.582], [8.922, 0.541, 5.881], [4.596, 7.483, 1.853], [4.954, 4.808, 9.791], [6.65, 8.205, 5.688], [1.777, 2.757, 3.173], [0.72, 9.669, 8.482], [2.451, 1.636, 6.548], [9.782, 3.134, 5.483], [5.152, 7.624, 7.799], [7.232, 5.358, 7.446], [2.444, 4.928, 0.777], [4.062, 7.411, 5.356], [8.802, 6.13, 5.515], [6.933, 6.554, 2.894], [7.186, 2.6, 5.201], [1.65, 8.206, 5.935], [3.491, 2.707, 9.685], [7.952, 5.669, 0.277], [4.121, 4.183, 3.042], [9.034, 3.526, 1.25], [6.852, 0.166, 8.325], [9.677, 8.533, 3.198], [6.457, 1.834, 0.622], [8.699, 7.47, 7.906], [0.716, 7.543, 0.993], [8.747, 0.97, 0.225], [5.618, 4.901, 5.338], [3.015, 4.687, 7.871], [7.727, 2.71, 8.264], [4.628, 0.051, 6.171], [6.758, 3.643, 2.646], [0.101, 5.027, 7.667], [3.657, 9.733, 9.569]], "Si": [[0.626, 7.17, 2.635], [4.052, 1.631, 6.264], [5.119, 8.296, 6.314], [8.735, 1.999, 5.081], [0.515, 1.179, 9.461], [6.141, 7.797, 2.107], [7.361, 1.44, 9.158], [3.219, 1.258, 0.653], [8.726, 6.012, 7.145], [2.542, 8.02, 4.626], [3.034, 3.313, 4.004], [3.418, 4.345, 9.386]], "Ti": [[8.066, 5.049, 1.982], [5.745, 3.48, 4.225]]}}, "structure_relaxed_by_dft": {"cubic_cell_side_angstrom": 9.795, "positions_angstrom": {"Mg": [[4.519, 0.314, 3.415], [1.463, 3.444, 7.058], [7.965, 9.03, 7.01], [6.936, 6.375, 4.872], [3.458, 5.968, 2.247], [0.501, 5.07, 4.72], [5.424, 9.047, 9.222], [8.096, 9.285, 3.98], [5.169, 3.131, 1.275], [3.775, 5.426, 6.206], [8.756, 7.575, 0.051], [1.934, 8.76, 0.031], [1.164, 0.697, 2.992], [7.954, 2.029, 1.897], [1.045, 3.967, 1.784], [6.248, 6.166, 9.033], [6.585, 3.54, 7.001], [1.182, 0.136, 6.622], [9.04, 3.972, 9.058]], "N": [[9.652, 5.596, 2.742], [2.045, 6.822, 3.521], [1.582, 0.925, 0.981], [4.261, 2.204, 4.62]], "O": [[4.976, 2.54, 7.186], [2.733, 9.46, 3.887], [0.701, 2.599, 8.736], [8.859, 1.393, 3.519], [6.346, 9.176, 2.994], [4.172, 1.444, 1.926], [2.458, 4.319, 5.198], [6.725, 7.966, 0.559], [8.935, 0.533, 5.855], [4.556, 7.51, 1.927], [4.965, 4.829, 0.025], [6.626, 8.201, 5.678], [1.782, 2.759, 3.183], [0.725, 9.671, 8.491], [2.461, 1.639, 6.58], [9.78, 3.137, 5.479], [5.149, 7.634, 7.807], [7.21, 5.351, 7.482], [2.452, 4.939, 0.792], [4.036, 7.406, 5.366], [8.762, 6.124, 5.506], [6.919, 6.553, 2.864], [7.188, 2.585, 5.21], [1.612, 8.213, 5.941], [3.513, 2.725, 9.701], [8.013, 5.703, 0.285], [4.119, 4.181, 3.067], [9.021, 3.51, 1.239], [6.885, 0.171, 8.294], [9.661, 8.515, 3.199], [6.451, 1.809, 0.594], [8.657, 7.459, 7.889], [0.74, 7.547, 0.993], [8.755, 0.97, 0.227], [5.618, 4.888, 5.338], [3.029, 4.702, 7.886], [7.768, 2.709, 8.258], [4.601, 0.039, 6.215], [6.733, 3.612, 2.658], [0.087, 5.034, 7.63], [3.666, 9.747, 9.549]], "Si": [[0.622, 7.172, 2.625], [4.058, 1.626, 6.281], [5.099, 8.295, 6.32], [8.743, 1.999, 5.073], [0.526, 1.182, 9.468], [6.117, 7.798, 2.099], [7.383, 1.441, 9.139], [3.227, 1.267, 0.639], [8.693, 6.002, 7.132], [2.509, 8.014, 4.641], [3.043, 3.308, 4.015], [3.434, 4.364, 9.403]], "Ti": [[8.09, 5.044, 1.957], [5.751, 3.46, 4.248]]}}, "run_times": ["a learned potential's quench at 7 K/ps in LAMMPS, 4 melts to a run, 4 runs (397 to 404 atoms): 4,209 to 4,216 s each on 4 vCPUs (AMD EPYC).", "a learned potential's quench of 6 small cells in LAMMPS (78 atoms): 285 s on 4 vCPUs (AMD EPYC).", "r²SCAN relaxation, 6 runs (78 to 80 atoms): 19 to 52 s each on 16 vCPUs (AMD EPYC).", "r²SCAN single point, 6 runs (78 to 80 atoms): 5 to 9 s each on 16 vCPUs (AMD EPYC).", "HSE06 single point, 6 runs (78 to 80 atoms): 14 to 37 s each on 16 vCPUs (AMD EPYC, Intel Xeon)."]}